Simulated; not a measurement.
{"formula": "LaIrGa2Al4", "space_group": "P4/mmm", "property": "orbital make-up of the electronic states", "method": {"name": "r²SCAN, with Löwdin's projections of the states", "program": "our DFT code", "known_error": "In our tests on 61 crystals, our DFT code and VASP agreed within 0.05 eV on a centre and 1 point on a share nine times in ten, but another choice of orbitals often changes a share by 10 to 60% of itself, and typically moves a centre by 0.1 eV, or by 0.3 for an early metal's d and 0.7 for a metal's p."}, "notes": ["Our DFT code projects the states on free atoms' orbitals, made orthogonal by Löwdin's method, and our own script averages over energy, so counts and shares are approximate.", "A shell's centre is the mean energy of the middle 80% of its filled states, over all its element's atoms, and its marks are the means around their 10% and 90% points. Its count includes its share of the bonds, so a formally empty shell has one too.", "Energies are from the Fermi level, and states are counted down to −12 eV, or −17 for La 5d, Ga 4s, Ga 4p and Al 3p. A shell may have gaps between its marks, so its centre is a mean and needn't be a level. Weight in a distant band can pull a mark far out, and the centre too.", "Densities of states are of both spins, and are converged to about 5%, except beside narrow peaks and in dips. Those at the Fermi level are averaged over about 0.1 eV, so beside a steep edge they take in its tail.", "The rest of the states lies in shells that aren't named, such as most elements' outer s, or in no orbital, as between the atoms. Most metals' empty p shells aren't projected on, so their neighbours' counts and shares take in part of that weight.", "The d shell of La is wide enough to take in part of the neighbours' states, so its weight in the filled states and at the Fermi level can be too high.", "The f shell of La is empty in the free atom, so its count is mixed in from other states, and its weight in the filled states and at the Fermi level depends much on the projection.", "These states are calculated without spin–orbit coupling, which would split Ir 5d."], "values": {"filled_shells": {"La 5d": {"electrons_per_atom": 2.2, "centre_eV": -2.48, "lower_mark_eV": -7.0, "upper_mark_eV": -0.5}, "La 4f": {"electrons_per_atom": 0.2, "centre_eV": -1.43, "lower_mark_eV": -4.6, "upper_mark_eV": -0.2}, "Ir 5d": {"electrons_per_atom": 8.3, "centre_eV": -3.29, "lower_mark_eV": -5.1, "upper_mark_eV": -1.4}, "Ga 4s": {"electrons_per_atom": 1.0, "centre_eV": -6.86, "lower_mark_eV": -9.2, "upper_mark_eV": -2.9}, "Ga 4p": {"electrons_per_atom": 2.3, "centre_eV": -2.88, "lower_mark_eV": -6.8, "upper_mark_eV": -0.7}, "Al 3p": {"electrons_per_atom": 2.0, "centre_eV": -3.77, "lower_mark_eV": -8.0, "upper_mark_eV": -0.8}}, "states_at_the_fermi_level_per_eV_per_atom": 0.29, "mean_states_per_eV_per_atom_in_ranges_from_the_fermi_level": {"−1.5 to 0 eV": 0.43, "−0.3 to 0 eV": 0.3, "0 to 0.3 eV": 0.31, "0 to 1.5 eV": 0.25}, "shares_at_the_fermi_level_percent": {"Al 3p": 40, "Ga 4p": 20, "La 5d": 15, "Ir 5d": 10, "La 4f": 5, "Ga 4s": 2, "the rest": 9}, "states_at_the_fermi_level_per_eV_per_atom_of_its_element": {"La 5d": 0.35, "La 4f": 0.11, "Ir 5d": 0.22, "Ga 4s": 0.018, "Ga 4p": 0.23, "Al 3p": 0.23}}, "structure": {"cell": {"a": 4.259, "c": 8.279}, "sites": [["La", "1a", 0, 0, 0], ["Ir", "1b", 0, 0, 0.5], ["Ga", "2h", 0.5, 0.5, 0.1472], ["Al", "4i", 0, 0.5, 0.3353]], "relaxed_in": "r²SCAN", "starting_structure": "a guess, made by putting other elements into another crystal's structure, and relaxing or resizing it with learned potentials"}, "ground_state": {"method": "r²SCAN", "program": "our DFT code", "energy_above_hull_meV_per_atom": 0, "magnetic_order": "none"}, "notes_on_the_results": {"notes": ["Within 1.5 eV of the Fermi level the density of states, per eV and atom and averaged over about 0.1 eV, is highest (0.70) at −1.45 eV. Within 1.5 eV of the Fermi level it is lowest (0.16) at +0.65 eV."]}, "run_times": {"this_property": ["Our DFT code, r²SCAN single point with density of states (8 atoms, 320 k-points, 2,048-point k-mesh for the density of states): 11 s on 16 vCPUs (AMD EPYC)."]}}